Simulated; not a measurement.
{"subject": "Diffusion of O as an interstitial along the coincidence interface of Pnma NiSi(010) with two sheets of graphene", "series": ["Interstitials diffusing along the coincidence interface of Pnma NiSi(010) with two sheets of graphene, in which the moving element changes", "Diffusion of O as an interstitial along interfaces of NiSi (MnP type), in which the liner or cap changes"], "method": "Plane-wave PAW r²SCAN+rVV10, at a cutoff of 540 eV, with no spin–orbit coupling, zero-point energy, tunnelling or entropy. The periodic cell has 214 sites and one defect, 7.5 Å from its images. Its size is fixed, as are the atoms at its second interface, 15.1 Å away through the NiSi and 6.9 Å on the other side. The sheets were kept from sliding as a whole. The perfect crystal's cell has 96 sites, and meshes that are about as dense. A learned potential proposed the defect's forms and the hops between them, some of several atoms at once, from 4.5 Å into the NiSi, where heights are negative, to 1.0 Å beyond the interface. The guest wasn't tried on the sites of the C or inside that, where it may lie lower. An optimiser of ours then relaxed on r²SCAN+rVV10's forces the forms that might be lowest, and the forms and saddles of the lowest routes, aiming at 0.03 eV/Å, on 3 k-points and with a Gaussian smearing of 0.25 eV. Those runs had no spin. Hops in which atoms pass from site to site in a ring round the cell, or that take an antisite about half its width from the rest of the defect, were left out. Each relaxed hop was traced from end to end, in steps that move no atom by more than about 1 Å, so a short one may have no points but its ends and its top. No frequencies were calculated. Each energy is a single point on 24 k-points, with a search for lower electronic states, extrapolated from a smearing of 0.15 eV. There the program solves a few k-points and interpolates to the rest, and the search's trials take a coarser mesh. The other methods are such single points on r²SCAN+rVV10's deciding structures, on 24 k-points, scaled to their own volume of NiSi: rev-vdW-DF2 (510 eV, lengths × 1.009) and RPBE+D4 (510 eV, lengths × 0.9953). Lengths, charges and moments are r²SCAN+rVV10's. A route is a chain of hops that carries O on without end, at least partly along the named direction, and its migration barrier is its highest point over that defect's lowest form. Each migration barrier counts from the lowest state in its own cell, so where the interface binds the mover it can have a higher one than the crystal and still carry more.", "known_errors": "In random cases without a gap, a second search, twice as hard and on another potential, changed the easiest direction's value by 0.03 eV on average (2% of the mean value), and by over 0.1 eV in 4 of 32, and the other direction's by 0.02 eV on average (1% of the mean value), and by over 0.1 eV in 3 of 32. In tests, mostly of metals' grain boundaries, a new search in a cell of about twice the area changed the easiest direction's value by 0.15 eV on average (8% of the mean value), and by over 0.1 eV in 7 of 12, and the other direction's by 0.13 eV on average (6% of the mean value), and by over 0.1 eV in 3 of 11. One ordered boundary or interface at 0 K isn't a real one, which is more disordered and has many routes.", "lab_check": "This sort missed its lab check, of activation energies along wires' interfaces. Differences between liners or caps were off by 0.39 eV, or 128% of their measured size. Real liners and caps are often amorphous, and ours are crystals.", "clean_interface": {"method": "r²SCAN+rVV10", "surface_cells_of_wire_and_partner": [4, 21], "angle_between_their_shortest_lattice_vectors_deg": 12.6, "wire_strain_percent": 0, "partner_principal_strains_percent": [2.4, 1.0], "wire_thickness_A": 15.1, "partner_thickness_A": 6.9, "wire_atoms_in_a_full_layer": 16, "wire_atoms_added_at_the_interface": 2, "wires_outer_layers": [{"atoms": 18, "spacing_from_the_partners_first_layer_A": 3.51}], "pairs_across_the_interface": {"Ni-C": {"shortest_A": 3.1}, "Si-C": {"shortest_A": 3.19}}, "work_of_separation_J_m2": 0.41, "parted_face": "The faces keep the interface's own arrangement or number of atoms, so they aren't both perfect.", "work_of_adhesion_against_a_perfect_face_J_m2": 0.42, "work_of_parting_one_layer_within_the_wire_J_m2": 3.27, "found_by": "learned potentials' searches over translations and the number of the wire's formula units, with the lowest forms relaxed in r²SCAN+rVV10. The orientation and termination were chosen, and the interface was kept sharp."}, "doubts": ["Some of these results are doubtful; see the notes after them."], "in_the_perfect_crystal": [{"defect": "O as an interstitial", "searched": {"PET-MAD": {"starts": 41, "forms": 6, "paths": 54}, "r²SCAN+rVV10": {"forms": 3, "paths": 3, "further_tops_looked_at": 1}}, "forms": [{"form": "A", "O": {"neighbours_A": {"Si": [1.73, 1.8, 1.8]}, "next_atom_beyond_those_A": 2.67, "Voronoi_volume_A3": 10.5, "Bader_charge_e": -1.77}, "atoms_between_sites": ["Ni", "O"], "host_atoms_well_off_their_sites": 1, "over_the_lowest_form_eV": {"r²SCAN+rVV10": 0.0}}, {"form": "B", "O": {"neighbours_A": {"Si": [1.64, 2.27], "Ni": [1.93, 2.01, 2.01]}, "next_atom_beyond_those_A": 2.88, "Voronoi_volume_A3": 9.4, "Bader_charge_e": -1.47}, "over_the_lowest_form_eV": {"r²SCAN+rVV10": 0.09}}, {"form": "C", "O": {"neighbours_A": {"Si": [1.65, 1.7], "Ni": [1.85]}, "next_atom_beyond_those_A": 2.57, "Voronoi_volume_A3": 9.7, "Bader_charge_e": -1.65}, "over_the_lowest_form_eV": {"r²SCAN+rVV10": 0.21}}], "main_hops": [{"hop": 1, "between_forms": ["C", "C"], "atoms_that_move_A": [["O", 1.29]], "O_at_the_top": {"neighbours_A": {"Si": [1.72, 1.72, 2.08], "Ni": [1.91]}, "next_atom_beyond_those_A": 2.68, "Voronoi_volume_A3": 9.3, "Bader_charge_e": -1.69}, "top_over_its_two_ends_eV": {"r²SCAN+rVV10": [0.11, 0.11]}, "top_over_the_lowest_form_eV": {"r²SCAN+rVV10": 0.32}}, {"hop": 2, "between_forms": ["C", "C"], "atoms_that_move_A": [["O", 1.85]], "O_at_the_top": {"neighbours_A": {"Si": [1.65, 1.65], "Ni": [2.1, 2.1]}, "next_atom_beyond_those_A": 2.77, "Voronoi_volume_A3": 9.5, "Bader_charge_e": -1.68}, "top_over_its_two_ends_eV": {"r²SCAN+rVV10": [0.34, 0.34]}, "top_over_the_lowest_form_eV": {"r²SCAN+rVV10": 0.55}}], "lowest_route_in_any_direction": {"hops_in_a_repeat": 4, "repeat_A": 3.34, "highest_hop": 2, "migration_barrier_eV": {"r²SCAN+rVV10": 0.55, "rev-vdW-DF2": 0.48, "RPBE+D4": 0.38}}}], "at_the_interface": [{"defect": "O as an interstitial", "searched": {"PET-MAD": {"starts": 224, "forms": 97, "paths": 388}, "r²SCAN+rVV10": {"forms": 21, "paths": 16, "further_tops_looked_at": 28}}, "forms": [{"form": "A", "O": {"height_A": -0.75, "neighbours_A": {"Si": [1.68, 1.68]}, "next_atom_beyond_those_A": 2.69, "Voronoi_volume_A3": 15.6, "Bader_charge_e": -1.67}, "over_the_lowest_form_eV": {"r²SCAN+rVV10": 0.0}}, {"form": "B", "O": {"height_A": -0.88, "neighbours_A": {"Si": [1.69, 1.72]}, "next_atom_beyond_those_A": 2.74, "Voronoi_volume_A3": 15.7, "Bader_charge_e": -1.64}, "over_the_lowest_form_eV": {"r²SCAN+rVV10": 0.03}}, {"form": "C", "O": {"height_A": -0.7, "neighbours_A": {"Si": [1.72, 1.74], "Ni": [2.11]}, "next_atom_beyond_those_A": 2.76, "Voronoi_volume_A3": 13.2, "Bader_charge_e": -1.61}, "over_the_lowest_form_eV": {"r²SCAN+rVV10": 0.58}}, {"form": "D", "O": {"height_A": -0.81, "neighbours_A": {"Si": [1.7, 1.8], "Ni": [2.07]}, "next_atom_beyond_those_A": 2.81, "Voronoi_volume_A3": 13.6, "Bader_charge_e": -1.58}, "over_the_lowest_form_eV": {"r²SCAN+rVV10": 0.72}}, {"form": "E", "O": {"height_A": -0.81, "neighbours_A": {"Si": [1.72, 1.76], "Ni": [2.04]}, "next_atom_beyond_those_A": 2.7, "Voronoi_volume_A3": 13.0, "Bader_charge_e": -1.61}, "over_the_lowest_form_eV": {"r²SCAN+rVV10": 1.19}}, {"form": "F", "O": {"height_A": -0.67, "neighbours_A": {"Si": [1.62], "Ni": [1.91]}, "next_atom_beyond_those_A": 2.56, "Voronoi_volume_A3": 14.7, "Bader_charge_e": -1.41}, "over_the_lowest_form_eV": {"r²SCAN+rVV10": 1.34}}, {"form": "G", "O": {"height_A": -0.78, "neighbours_A": {"Si": [1.66], "Ni": [1.93, 1.94]}, "next_atom_beyond_those_A": 2.86, "Voronoi_volume_A3": 12.1, "Bader_charge_e": -1.41}, "over_the_lowest_form_eV": {"r²SCAN+rVV10": 1.73}}], "main_hops": [{"hop": 1, "between_forms": ["C", "D"], "atoms_that_move_A": [["O", 2.56]], "O_at_the_top": {"height_A": -0.58, "neighbours_A": {"Si": [1.62], "Ni": [1.96]}, "next_atom_beyond_those_A": 2.53, "Voronoi_volume_A3": 14.7, "Bader_charge_e": -1.42}, "top_over_its_two_ends_eV": {"r²SCAN+rVV10": [1.08, 0.94]}, "top_over_the_lowest_form_eV": {"r²SCAN+rVV10": 1.65}}, {"hop": 2, "between_forms": ["C", "F"], "atoms_that_move_A": [["O", 1.78]], "O_at_the_top": {"height_A": -0.8, "neighbours_A": {"Si": [1.64]}, "next_atom_beyond_those_A": 2.16, "Voronoi_volume_A3": 13.9, "Bader_charge_e": -1.4}, "top_over_its_two_ends_eV": {"r²SCAN+rVV10": [1.25, 0.48]}, "top_over_the_lowest_form_eV": {"r²SCAN+rVV10": 1.82}}, {"hop": 3, "between_forms": ["G", "F"], "atoms_that_move_A": [["O", 1.65]], "O_at_the_top": {"height_A": -0.52, "neighbours_A": {"Si": [1.62], "Ni": [1.85]}, "next_atom_beyond_those_A": 2.33, "Voronoi_volume_A3": 13.8, "Bader_charge_e": -1.4}, "top_over_its_two_ends_eV": {"r²SCAN+rVV10": [0.11, 0.5]}, "top_over_the_lowest_form_eV": {"r²SCAN+rVV10": 1.84}}, {"hop": 4, "between_forms": ["E", "G"], "atoms_that_move_A": [["O", 1.4]], "O_at_the_top": {"height_A": -0.9, "neighbours_A": {"Si": [1.67], "Ni": [1.92]}, "next_atom_beyond_those_A": 2.24, "Voronoi_volume_A3": 12.5, "Bader_charge_e": -1.41}, "top_over_its_two_ends_eV": {"r²SCAN+rVV10": [0.69, 0.15]}, "top_over_the_lowest_form_eV": {"r²SCAN+rVV10": 1.88}}], "lowest_route_along_[100]": {"hops_in_a_repeat": 7, "repeat_A": {"[100]": 5.1, "[00-1]": 5.56}, "highest_hop": 4, "migration_barrier_eV": {"r²SCAN+rVV10": 1.88, "rev-vdW-DF2": 1.77, "RPBE+D4": 1.96}}, "lowest_route_along_[00-1]": {"hops_in_a_repeat": 7, "repeat_A": {"[100]": 5.1, "[00-1]": 5.56}, "highest_hop": 4, "migration_barrier_eV": {"r²SCAN+rVV10": 1.88, "rev-vdW-DF2": 1.77, "RPBE+D4": 1.96}}}], "result": {"in the perfect crystal": {"migration_barrier_eV": {"r²SCAN+rVV10": 0.55, "rev-vdW-DF2": 0.48, "RPBE+D4": 0.38}}, "along [100]": {"migration_barrier_eV": {"r²SCAN+rVV10": 1.88, "rev-vdW-DF2": 1.77, "RPBE+D4": 1.96}}, "along [00-1]": {"migration_barrier_eV": {"r²SCAN+rVV10": 1.88, "rev-vdW-DF2": 1.77, "RPBE+D4": 1.96}}, "segregation_energy_eV_negative_if_bound": {"r²SCAN+rVV10": -3.52, "rev-vdW-DF2": -3.28, "RPBE+D4": -3.79}, "easiest_top_over_the_lowest_state_in_the_perfect_crystal_eV": {"r²SCAN+rVV10": -1.64, "rev-vdW-DF2": -1.51, "RPBE+D4": -1.83}, "easiest_direction_less_the_perfect_crystal_eV": {"r²SCAN+rVV10": 1.33, "rev-vdW-DF2": 1.28, "RPBE+D4": 1.58}, "agreement": "The methods agree on the sign. In r²SCAN+rVV10, rev-vdW-DF2 and RPBE+D4 the migration barrier is higher along the interface. They span 0.30 eV, or 19% of the largest.", "with_the_segregation_energy_counted": {"about": "That difference plus the segregation energy is the change in the activation energy of the flux that this defect carries, while it's dilute and in equilibrium with the perfect crystal. A strongly bound one soon fills its sites, and then gains less. Another defect may carry more.", "easiest_direction_less_the_perfect_crystal_eV": {"r²SCAN+rVV10": -2.19, "rev-vdW-DF2": -2.0, "RPBE+D4": -2.21}, "agreement": "The methods agree on the sign. In r²SCAN+rVV10, rev-vdW-DF2 and RPBE+D4 that flux has a lower activation energy along the interface. They span 0.21 eV, or 10% of the largest."}, "log10_rates": {"about": "The common logarithm of (kT/h) exp(−E/kT), per second, with that migration barrier as E. The prefactor is assumed, and entropies and correlation are left out, so it may be off by a few powers of ten. It's for a defect that is already there.", "at_100_C": {"easiest direction": {"r²SCAN+rVV10": -12.5, "rev-vdW-DF2": -11.0, "RPBE+D4": -13.6, "spread": 2.6}, "perfect crystal": {"r²SCAN+rVV10": 5.5, "rev-vdW-DF2": 6.4, "RPBE+D4": 7.8, "spread": 2.3}}, "at_400_C": {"easiest direction": {"r²SCAN+rVV10": -0.9, "rev-vdW-DF2": -0.1, "RPBE+D4": -1.5, "spread": 1.4}, "perfect crystal": {"r²SCAN+rVV10": 9.0, "rev-vdW-DF2": 9.6, "RPBE+D4": 10.3, "spread": 1.3}}}}, "structures": {"of": "O as an interstitial, at the interface, relaxed in r²SCAN+rVV10", "cell_A": [[5.0979, 5.5565, 0.0], [-10.1958, 11.1131, 0.0], [0.3987, -1.5391, 21.9629]], "interface_at_z_A": 10.98, "symbols": "Ni Ni Si Si Ni Ni Si Si Ni Ni Si Si Ni Ni Si Si C C C C C C C C C C C C C C C C C C C C C C C C C C C C C C C C C C C C C C C C C C Ni Ni Si Si Ni Ni Si Si Ni Ni Si Si Ni Ni Si Si Ni Ni Si Si Ni Ni Si Si Ni Ni Si Si Ni Ni Si Si Ni Ni Si Si Ni Ni Si Si Ni Ni Si Si Ni Ni Si Si Ni Ni Si Si Ni Ni Si Si Ni Ni Si Si Ni Ni Si Si Ni Ni Si Si Ni Ni Si Si Ni Ni Si Si Ni Ni Si Si Ni Ni Si Si Ni Ni Si Si Ni Ni Si Si Ni Ni Si Si Ni Ni Si Si Ni Ni Si Si Ni Ni Si Si Ni Ni Si Si C C C C C C C C C C C C C C C C C C C C C C C C C C C C C C C C C C C C C C C C C C Ni Si O", "lowest_form_A": [[0.62, 7.2, 19.62], [3.17, 6.53, 19.61], [-0.2, 5.09, 19.54], [2.36, 3.11, 19.54], [-4.48, 7.21, 19.62], [-1.93, 6.53, 19.61], [-5.3, 5.1, 19.55], [-2.74, 3.09, 19.54], [-4.48, 12.77, 19.61], [-1.94, 12.1, 19.61], [-5.31, 10.66, 19.54], [-2.75, 8.65, 19.55], [0.63, 1.66, 19.6], [-7.03, 12.1, 19.61], [-0.19, -0.46, 19.53], [-7.85, 8.66, 19.53], [-3.02, 2.6, 16.07], [1.75, 6.74, 16.07], [2.8, 5.77, 16.07], [2.48, 4.36, 16.07], [3.53, 3.39, 16.07], [-6.99, 13.09, 16.07], [-1.08, 11.06, 16.11], [-1.4, 9.65, 16.11], [-0.35, 8.68, 16.1], [-0.68, 7.27, 16.09], [0.38, 6.3, 16.08], [0.05, 4.89, 16.07], [1.11, 3.92, 16.07], [0.78, 2.51, 16.07], [1.83, 1.54, 16.07], [-8.69, 11.24, 16.07], [-4.24, 13.97, 16.08], [-4.56, 12.56, 16.1], [-3.51, 11.59, 16.11], [-3.83, 10.18, 16.11], [-2.78, 9.21, 16.11], [-3.1, 7.8, 16.1], [-2.05, 6.83, 16.1], [-2.38, 5.42, 16.09], [-1.32, 4.45, 16.08], [-1.65, 3.04, 16.07], [-0.59, 2.06, 16.07], [-0.92, 0.66, 16.06], [0.14, -0.32, 16.07], [-5.29, 14.94, 16.07], [-5.94, 12.12, 16.08], [-6.26, 10.71, 16.09], [-5.21, 9.74, 16.11], [-5.53, 8.33, 16.11], [-4.48, 7.36, 16.11], [-4.8, 5.95, 16.1], [-3.75, 4.98, 16.09], [1.02, 9.12, 16.08], [-7.63, 10.27, 16.08], [-7.96, 8.86, 16.09], [-6.9, 7.89, 16.1], [-2.13, 12.03, 16.11], [-1.82, 4.42, 21.16], [0.73, 3.76, 21.15], [-0.93, 7.79, 21.14], [1.62, 5.94, 21.15], [-1.83, 9.98, 21.15], [-4.37, 3.76, 21.15], [-6.04, 7.8, 21.14], [-3.48, 5.94, 21.14], [-6.93, 9.99, 21.15], [-4.38, 9.32, 21.15], [-6.03, 13.36, 21.15], [-3.49, 11.51, 21.14], [3.28, 4.43, 21.16], [-9.47, 9.33, 21.15], [-0.93, 2.23, 21.15], [1.61, 0.4, 21.15], [0.25, 8.74, 0.87], [-2.31, 2.51, 0.88], [-0.62, 6.55, 0.85], [1.92, 4.71, 0.85], [-4.85, 8.75, 0.86], [-2.3, 8.06, 0.87], [-5.72, 6.56, 0.83], [-3.17, 4.69, 0.84], [-4.85, 14.32, 0.87], [-7.4, 8.07, 0.86], [-5.73, 12.14, 0.83], [-3.17, 10.25, 0.83], [0.25, 3.2, 0.88], [-7.41, 13.64, 0.88], [-0.62, 1.01, 0.85], [-8.27, 10.27, 0.84], [-2.22, 5.96, 2.52], [0.33, 5.29, 2.54], [-1.35, 9.33, 2.51], [1.19, 7.47, 2.52], [-2.22, 11.52, 2.49], [-4.77, 5.28, 2.51], [-6.46, 9.36, 2.5], [-3.91, 7.46, 2.49], [-7.31, 11.55, 2.51], [-4.77, 10.86, 2.49], [-6.45, 14.92, 2.51], [-3.9, 13.04, 2.5], [2.88, 5.98, 2.53], [-9.86, 10.86, 2.52], [-1.35, 3.78, 2.53], [1.19, 1.94, 2.53], [0.23, 8.73, 4.18], [-2.31, 2.5, 4.17], [-0.64, 6.54, 4.19], [1.94, 4.7, 4.2], [-4.86, 8.75, 4.14], [-2.33, 8.05, 4.14], [-5.73, 6.57, 4.15], [-3.18, 4.68, 4.17], [-4.85, 14.33, 4.14], [-7.41, 8.09, 4.14], [-5.7, 12.14, 4.16], [-3.19, 10.24, 4.13], [0.24, 3.19, 4.2], [-7.39, 13.64, 4.17], [-0.62, 1.0, 4.19], [-8.26, 10.28, 4.18], [-2.26, 5.95, 5.83], [0.32, 5.26, 5.84], [-1.42, 9.32, 5.82], [1.21, 7.45, 5.82], [-2.26, 11.53, 5.75], [-4.8, 5.27, 5.79], [-6.41, 9.39, 5.78], [-3.93, 7.48, 5.85], [-7.28, 11.57, 5.82], [-4.75, 10.88, 5.82], [3.79, 3.76, 5.87], [-3.9, 13.08, 5.84], [2.88, 5.97, 5.87], [-9.86, 10.86, 5.83], [-1.39, 3.76, 5.89], [1.23, 1.93, 5.86], [0.19, 8.73, 7.37], [-2.37, 2.53, 7.59], [-0.67, 6.54, 7.47], [1.94, 4.65, 7.5], [-4.87, 8.74, 7.54], [-2.35, 8.04, 7.53], [-5.86, 6.55, 7.36], [-3.26, 4.7, 7.54], [-4.8, 14.34, 7.52], [-7.4, 8.18, 7.36], [-5.66, 12.14, 7.51], [-3.16, 10.24, 7.46], [0.24, 3.15, 7.5], [2.84, 2.52, 7.55], [-0.63, 1.02, 7.52], [-8.24, 10.31, 7.5], [-2.22, 5.96, 9.03], [0.35, 5.22, 8.94], [-2.21, 10.9, 9.62], [1.07, 7.34, 9.13], [-6.25, 7.36, 9.46], [-4.98, 5.3, 8.94], [-6.41, 9.54, 9.18], [-3.95, 7.35, 9.19], [-7.27, 11.56, 9.08], [-4.58, 10.96, 9.1], [3.69, 4.0, 9.19], [-3.44, 13.08, 9.28], [2.86, 6.02, 9.02], [0.39, -0.24, 9.06], [-1.39, 3.85, 9.15], [1.18, 1.88, 9.16], [2.1, 8.05, 12.78], [0.73, 7.61, 12.83], [2.83, 5.67, 12.73], [1.46, 5.23, 12.74], [3.56, 3.29, 12.71], [2.18, 2.85, 12.71], [-1.05, 10.96, 12.82], [-2.43, 10.52, 12.82], [-0.32, 8.58, 12.86], [-1.7, 8.14, 12.83], [0.4, 6.2, 12.78], [-0.97, 5.76, 12.78], [1.13, 3.82, 12.72], [-0.24, 3.38, 12.73], [1.86, 1.44, 12.71], [0.48, 1.0, 12.71], [-4.21, 13.88, 12.73], [-5.58, 13.43, 12.71], [-3.48, 11.5, 12.79], [-4.86, 11.05, 12.76], [-2.75, 9.11, 12.82], [-4.13, 8.67, 12.8], [-2.02, 6.73, 12.8], [-3.4, 6.29, 12.8], [-1.3, 4.35, 12.76], [-2.67, 3.91, 12.78], [-0.57, 1.97, 12.72], [-1.94, 1.53, 12.74], [0.16, -0.41, 12.71], [3.88, 4.7, 12.71], [-5.91, 12.02, 12.72], [-7.28, 11.58, 12.72], [-5.18, 9.64, 12.77], [-6.55, 9.2, 12.76], [-4.45, 7.26, 12.8], [-5.82, 6.82, 12.8], [-3.72, 4.88, 12.8], [-0.0, 9.99, 12.83], [-7.61, 10.17, 12.73], [-8.98, 9.73, 12.72], [-6.88, 7.79, 12.78], [-3.16, 12.9, 12.77], [-5.58, 13.2, 9.59], [-1.1, 8.86, 9.29], [0.07, 8.12, 10.24]], "top_of_the_easiest_route_A": [[0.62, 7.2, 19.62], [3.17, 6.53, 19.61], [-0.2, 5.09, 19.54], [2.36, 3.11, 19.54], [-4.48, 7.21, 19.62], [-1.93, 6.53, 19.61], [-5.3, 5.1, 19.55], [-2.74, 3.09, 19.54], [-4.48, 12.77, 19.61], [-1.94, 12.1, 19.61], [-5.31, 10.66, 19.54], [-2.75, 8.65, 19.55], [0.63, 1.66, 19.6], [-7.03, 12.1, 19.61], [-0.19, -0.46, 19.53], [-7.85, 8.66, 19.53], [-3.02, 2.6, 16.07], [1.75, 6.74, 16.07], [2.8, 5.77, 16.07], [2.48, 4.36, 16.07], [3.53, 3.39, 16.07], [-6.99, 13.09, 16.07], [-1.08, 11.06, 16.11], [-1.4, 9.65, 16.11], [-0.35, 8.68, 16.1], [-0.68, 7.27, 16.09], [0.38, 6.3, 16.08], [0.05, 4.89, 16.07], [1.11, 3.92, 16.07], [0.78, 2.51, 16.07], [1.83, 1.54, 16.07], [-8.69, 11.24, 16.07], [-4.24, 13.97, 16.08], [-4.56, 12.56, 16.1], [-3.51, 11.59, 16.11], [-3.83, 10.18, 16.11], [-2.78, 9.21, 16.11], [-3.1, 7.8, 16.1], [-2.05, 6.83, 16.1], [-2.38, 5.42, 16.09], [-1.32, 4.45, 16.08], [-1.65, 3.04, 16.07], [-0.59, 2.06, 16.07], [-0.92, 0.66, 16.06], [0.14, -0.32, 16.07], [-5.29, 14.94, 16.07], [-5.94, 12.12, 16.08], [-6.26, 10.71, 16.09], [-5.21, 9.74, 16.11], [-5.53, 8.33, 16.11], [-4.48, 7.36, 16.11], [-4.8, 5.95, 16.1], [-3.75, 4.98, 16.09], [1.02, 9.12, 16.08], [-7.63, 10.27, 16.08], [-7.96, 8.86, 16.09], [-6.9, 7.89, 16.1], [-2.13, 12.03, 16.11], [-1.82, 4.42, 21.16], [0.73, 3.76, 21.16], [-0.94, 7.8, 21.14], [1.62, 5.94, 21.15], [-1.83, 9.98, 21.15], [-4.37, 3.76, 21.16], [-6.04, 7.8, 21.15], [-3.49, 5.94, 21.14], [-6.92, 9.99, 21.15], [-4.38, 9.33, 21.15], [-6.03, 13.36, 21.15], [-3.49, 11.51, 21.15], [3.28, 4.43, 21.16], [-9.47, 9.33, 21.15], [-0.93, 2.23, 21.15], [1.61, 0.4, 21.15], [0.25, 8.75, 0.87], [-2.3, 2.51, 0.88], [-0.62, 6.56, 0.84], [1.93, 4.71, 0.85], [-4.86, 8.76, 0.87], [-2.31, 8.06, 0.86], [-5.73, 6.56, 0.84], [-3.17, 4.7, 0.84], [-4.85, 14.32, 0.88], [-7.41, 8.07, 0.88], [-5.72, 12.13, 0.84], [-3.18, 10.26, 0.84], [0.25, 3.2, 0.88], [-7.4, 13.63, 0.88], [-0.62, 1.01, 0.85], [-8.27, 10.27, 0.85], [-2.22, 5.97, 2.51], [0.34, 5.29, 2.52], [-1.36, 9.35, 2.51], [1.2, 7.47, 2.52], [-2.23, 11.53, 2.52], [-4.77, 5.29, 2.51], [-6.46, 9.36, 2.52], [-3.91, 7.47, 2.5], [-7.31, 11.54, 2.52], [-4.77, 10.86, 2.5], [-6.45, 14.91, 2.53], [-3.91, 13.04, 2.52], [2.89, 5.98, 2.52], [-9.86, 10.86, 2.53], [-1.35, 3.79, 2.52], [1.2, 1.93, 2.53], [0.24, 8.75, 4.16], [-2.31, 2.51, 4.18], [-0.62, 6.57, 4.17], [1.94, 4.71, 4.19], [-4.86, 8.75, 4.15], [-2.32, 8.06, 4.16], [-5.73, 6.56, 4.17], [-3.17, 4.69, 4.16], [-4.86, 14.31, 4.17], [-7.41, 8.08, 4.17], [-5.7, 12.12, 4.19], [-3.19, 10.26, 4.17], [0.25, 3.2, 4.19], [-7.4, 13.64, 4.19], [-0.62, 1.01, 4.2], [-8.28, 10.28, 4.19], [-2.23, 5.97, 5.8], [0.33, 5.29, 5.8], [-1.38, 9.33, 5.82], [1.2, 7.51, 5.85], [-2.25, 11.52, 5.8], [-4.77, 5.27, 5.8], [-6.42, 9.39, 5.79], [-3.93, 7.48, 5.85], [-7.31, 11.57, 5.83], [-4.75, 10.86, 5.91], [3.77, 3.77, 5.88], [-3.92, 13.05, 5.87], [2.87, 5.99, 5.86], [-9.88, 10.86, 5.85], [-1.37, 3.78, 5.86], [1.19, 1.95, 5.87], [0.22, 8.78, 7.47], [-2.34, 2.58, 7.57], [-0.61, 6.57, 7.45], [1.89, 4.71, 7.51], [-4.88, 8.71, 7.58], [-2.33, 8.04, 7.45], [-5.8, 6.5, 7.4], [-3.17, 4.77, 7.53], [-4.81, 14.3, 7.55], [-7.39, 8.13, 7.35], [-5.76, 12.15, 7.53], [-3.13, 10.19, 7.53], [0.22, 3.19, 7.52], [2.78, 2.55, 7.54], [-0.66, 1.03, 7.54], [-8.26, 10.3, 7.49], [-2.11, 6.11, 9.1], [0.36, 5.3, 9.04], [-1.91, 10.76, 9.48], [1.08, 7.45, 9.22], [-6.14, 7.35, 9.45], [-4.78, 5.28, 9.02], [-6.55, 9.51, 9.22], [-3.9, 7.39, 9.2], [-7.36, 11.58, 9.09], [-4.79, 10.82, 9.03], [3.61, 4.0, 9.18], [-3.39, 13.5, 9.35], [2.84, 6.05, 9.04], [0.36, -0.27, 9.06], [-1.39, 3.92, 9.16], [1.1, 1.88, 9.17], [2.1, 8.06, 12.72], [0.73, 7.61, 12.73], [2.83, 5.68, 12.69], [1.46, 5.23, 12.7], [3.56, 3.3, 12.69], [2.18, 2.85, 12.7], [-1.05, 10.97, 12.8], [-2.43, 10.53, 12.8], [-0.32, 8.59, 12.76], [-1.7, 8.14, 12.77], [0.4, 6.2, 12.72], [-0.97, 5.76, 12.73], [1.13, 3.82, 12.7], [-0.24, 3.38, 12.7], [1.86, 1.44, 12.7], [0.49, 1.0, 12.7], [-4.2, 13.88, 12.74], [-5.58, 13.44, 12.7], [-3.48, 11.5, 12.81], [-4.85, 11.05, 12.78], [-2.75, 9.11, 12.79], [-4.12, 8.67, 12.79], [-2.02, 6.73, 12.75], [-3.4, 6.29, 12.76], [-1.3, 4.35, 12.72], [-2.67, 3.91, 12.73], [-0.57, 1.97, 12.7], [-1.94, 1.53, 12.7], [0.16, -0.41, 12.7], [3.88, 4.7, 12.7], [-5.91, 12.02, 12.73], [-7.28, 11.58, 12.72], [-5.18, 9.64, 12.78], [-6.55, 9.2, 12.77], [-4.45, 7.26, 12.79], [-5.82, 6.82, 12.8], [-3.72, 4.88, 12.75], [0.0, 10.0, 12.77], [-7.6, 10.17, 12.74], [-8.98, 9.73, 12.73], [-6.88, 7.79, 12.79], [-3.15, 12.91, 12.8], [-5.62, 13.25, 9.64], [-1.09, 8.46, 9.45], [-3.77, 12.06, 10.08]]}, "notes_on_the_results": {"doubts": ["For O as an interstitial, in the perfect crystal: its lowest form also has Ni of the clean cell over 0.7 Å from any site, as when the guest pushes an atom aside or takes its place. Its routes don't pass that form, so its barriers assume equilibrium between the forms, and leaving it may take more."]}, "run_times": ["r²SCAN+rVV10 stresses of the perfect crystal, for its lattice, in the DFT code (8 atoms): 113 s on 16 vCPUs (AMD EPYC).", "search for forms and paths on the learned potential PET-MAD, 2 runs (97 to 215 atoms): 2 to 8,431 s each on 16 vCPUs (AMD EPYC, Intel Xeon).", "r²SCAN+rVV10 relaxations of forms, paths and saddles in the DFT code, 37 runs (215 atoms): 84 to 1,824 s each on 16 vCPUs (AMD EPYC, AMD EPYC 9755, Intel Xeon, Intel Xeon 6975P-C, Intel Xeon Platinum 8175M, Intel Xeon Platinum 8488C).", "search for forms and paths on the learned potential PET-MAD, 19 runs (97 to 215 atoms): 2 to 1,517 s each on 8 vCPUs (AMD EPYC, Intel Xeon).", "r²SCAN+rVV10 single point, with a search for lower electronic states, in the DFT code, 12 runs (214 to 215 atoms): 50 to 73 s each on one H100.", "rev-vdW-DF2 stresses of the perfect crystal, for its lattice, in the DFT code (8 atoms): 86 s on 16 vCPUs (AMD EPYC).", "rev-vdW-DF2 single point, with a search for lower electronic states, in the DFT code, 5 runs (214 to 215 atoms): 28 to 36 s each on one H100.", "RPBE+D4 stresses of the perfect crystal, for its lattice, in the DFT code (8 atoms): 76 s on 16 vCPUs (AMD EPYC).", "RPBE+D4 single point, with a search for lower electronic states, in the DFT code, 5 runs (214 to 215 atoms): 25 to 28 s each on one H100.", "r²SCAN+rVV10 relaxations of forms, paths and saddles in the DFT code, 7 runs (97 atoms): 122 to 779 s each on 8 vCPUs (AMD EPYC, AMD EPYC 9755).", "r²SCAN+rVV10 single point, with a search for lower electronic states, in the DFT code, 6 runs (96 to 97 atoms): 438 to 968 s each on 8 vCPUs (AMD EPYC, AMD EPYC 9755).", "rev-vdW-DF2 single point, with a search for lower electronic states, in the DFT code, 3 runs (96 to 97 atoms): 399 to 450 s each on 8 vCPUs (AMD EPYC 9755).", "RPBE+D4 single point, with a search for lower electronic states, in the DFT code, 3 runs (96 to 97 atoms): 328 to 355 s each on 8 vCPUs (AMD EPYC 9755, Intel Xeon 6975P-C)."]}